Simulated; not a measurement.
{"formula": "Fr2RaZn3F12", "space_group": "R-3m", "property": "plasma frequency and Fermi velocity", "method": {"name": "r²SCAN", "program": "The DFT code and BoltzTraP2 26.3.1", "known_error": "In our tests on 28 metals, its plasma frequencies missed the measured ones by 13% in the median and were mostly too high, most of all in the magnets Fe and FeSn, at 1.7 and 2.6 times the measured."}, "notes": ["BoltzTraP2 interpolated the bands from 1469 irreducible k-points. The sums over the Fermi surface are at 300 K, without spin–orbit coupling. The plasma frequency is Drude's, unscreened. All electrons are taken to have one mean free path λ, which isn't calculated. Correlations that make electrons heavier are left out.", "These are the figures of the magnetic order that is given, and can change much with that order.", "The remaining notes are on the crystal's structure and ground state.", "Nearly all the compounds of Fr and Ra from which the hull is built are copies of like elements' compounds, so a missing competing phase is likelier than usual.", "Without a U, r²SCAN can turn an insulating oxide or halide with moments into a metal.", "r²SCAN can give a metal moments that are too large, or that the real one lacks, and can choose the wrong order."], "caution": "Some of these results are doubtful; see the notes after them.", "structure": {"cell": {"a": 7.635, "c": 18.153}, "sites": [["Fr", "6c", 0, 0, 0.3926], ["Ra", "3a", 0, 0, 0], ["Zn", "9d", 0.5, 0, 0.5], ["F", "18h", 0.1234, 0.8766, 0.1484], ["F", "18h", 0.1459, 0.8541, 0.7311]], "relaxed_in": "r²SCAN", "starting_structure": "a guess, made by putting other elements into another crystal's structure, with its cell estimated from like compounds, by learned potentials and a fit to DFT's volumes"}, "values": {"plasma_frequency_eV": 0.98, "rms_fermi_velocity_1e5_m_per_s": 1.66, "resistivity_times_mean_free_path_1e-16_ohm_m2": 87.5, "lowest_plasma_frequency_eV": 0.18, "highest_plasma_frequency_eV": 1.2, "resistivity_times_mean_free_path_along_best_axis_1e-16_ohm_m2": 59.1, "resistivity_times_mean_free_path_along_worst_axis_1e-16_ohm_m2": null, "spin_polarisation_of_current_percent": -100}, "ground_state": {"method": "r²SCAN", "program": "dft", "energy_above_hull_meV_per_atom": 0, "magnetic_order": "ferromagnetic", "kind_of_order_is_decided_in_this_method": false}, "notes_on_the_results": {"notes": ["The plasma frequency is 1.20 eV in the ab plane and 0.18 along c, with a root mean square of 0.98.", "The resistivity times λ is 59.1 × 10⁻¹⁶ Ω m² in the ab plane and 2100 along c, with a harmonic mean of 87.5. A product of over 999 isn't given as a value, since it is only rough, and the k-mesh's noise can make it far too low.", "The mean plasma frequency is 0.00 eV for the majority spin and 0.98 eV for the minority spin, which add in squares. In these sums the two spins have 0.00 and 0.23 states per eV and atom. With one relaxation time, the current's spin polarisation is 100%, in favour of the minority spin.", "A plasma frequency under 0.2 eV may be mostly the k-mesh's noise.", "The remaining notes are on the crystal's structure and ground state.", "The magnetic order is undecided, since the lowest states are too close to rank with confidence.", "The ground state's Fermi level lies about 0.3 eV below a gap of about 5.8 eV, with 2 holes between them for every 18 atoms."]}, "run_times": {"this_property": ["r²SCAN single point with band energies, 13 runs (18 atoms, 400 k-points, spin-polarised): from 70 s (bands at 85 k-points) to 3.6 min (bands at 320 k-points) on 16 vCPUs (Intel Xeon), summing to 33 min.", "BoltzTraP2, band interpolation and Boltzmann transport, 5 runs (18 atoms, 7 bands): from 2 s (44 irreducible k-points) to 13 s (1,469 irreducible k-points) on 4 vCPUs (AMD EPYC), summing to 26 s.", "Together these used 8.9 vCPU-hours."]}}